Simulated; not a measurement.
{"property": "local vibrational modes of a defect", "host": "θ-Al₂O₃", "formula": "Al2O3", "defect": "Hf on a site of Al paired with an interstitial H", "symbol": "Hf_Al–H_i", "charge": "0", "space_group_of_the_host": "C2/m", "series": ["Local modes of an interstitial H paired with another defect, in θ-Al₂O₃", "Local modes of Hf_Al–H_i in θ-Al₂O₃, by charge", "Local modes of Hf_Al–H_i(0) across hosts"], "method": "Every value is calculated by DFT, and not measured, in the plane-wave PAW program VASP 6.6.1, and is in the meta-GGA r²SCAN unless it's under another method's name. The cell has 190 sites, on the lattice of r²SCAN in our DFT code, with one mean-value k-point, a cutoff of 500 eV and the PAW files Al, H_GW, Hf_sv_GW and O_GW_new. Each run began with a rough one in PBEsol. The form and spin that it starts from were the lowest at this charge in HSE06, in a search of many sites, shapes and spins in our DFT code, on an earlier build, in which this charge is stable for some Fermi levels. That leaves out states whose carrier spreads into the host's bands. Such a search misses a lower form in about 4% of cases. r²SCAN relaxed that start, and moved the light atom (H#1) by ±0.02 Å along three axes. The other force constants began as the perfect supercell's in r²SCAN, with guessed springs for new bonds. Those that a local mode needs were then calculated, by further moves along it, until at least 95% of it lay along calculated moves. That analysis is by our own code. To compare methods, r²SCAN, the screened hybrid HSE06 and the GGAs PBEsol and RPBE were each set to relax the defect in a cell of 100 sites with one k-point, and to move it there along the highest of those modes, up to three (only the highest of a degenerate set), allowing for a small change in their shape. All keep that one lattice. Each method's own would change its values. There is no dispersion term, spin–orbit coupling, temperature or zero-point expansion of the lattice.", "lab_check": "For modes of H, r²SCAN passed a check against 43 measured lines, mostly stretches, in Si, Ge, III–V and II–VI compounds and oxides. Taking the anharmonic fundamental where one is given, it was 3.3% off on average and 12% at worst, and its changes between defects in one host were 15% off, with the right sign in all 61 that were over 3%. Ten of those stretches have only a harmonic value, which was 5% too high on average. With the same anharmonic shifts, HSE06 was about 4% off (mostly too high), PBEsol 6% (mostly too low) and RPBE 3%. Over both H and heavier atoms, 45 isotope shifts were 4.6% off. Most of the measured lines were read in abstracts, reviews and tables, and no mode in a gap of the host's bands was among them.", "known_error": "Most defects' modes in such crystals differ by under 3% between this cell and a smaller one. But among those for which the smaller was given up, as here, they differed by up to 15%, and no cell larger than this one was tried. Harder PAW files at 950 eV changed 115 defects' modes by 0.5% on average and 7% at most. Moving every atom changed three defects' by at most 0.2%. A mode near a band's edge can count as local in one cell and not in another, and one can be missed if it's weakly localised, above all in a gap, or if it lies mostly on a displaced neighbour. Under 1,000 cm⁻¹ HSE06's values, which come from its forces, are now and then rough. ", "definitions": "A local mode here lies outside the perfect crystal's phonon bands (over 1% above their top, or in a gap and 2.5% clear of them), and has at least 30% of its kinetic energy on the light atoms and their neighbours. The defect's other atoms may have modes of their own, which are given apart, and only where they were calculated and lie over 2% above the bands. The point group is that of the atoms within about 3 Å of the defect, to 0.05 Å. Modes that it makes degenerate are given as one, at their mean, since the cell's shape and its k-points can split them, and can lower the point group too. Wavenumbers are harmonic unless they're called anharmonic, and are for each element's commonest isotope. Whether a mode shows in infrared absorption or Raman scattering isn't calculated. A light atom's force constants and own wavenumbers are with every other atom held, along its three principal axes, and aren't lines of a spectrum. Its quartiles are those of the wavenumbers among which its kinetic energy along that axis is shared once all atoms move. Inside the host's bands these are rough, since they rest mostly on the perfect crystal's force constants, and are no sharp lines. A small v is a vacancy.", "notes": ["A smaller cell, of 100 sites, was tried first and given up. A light atom's bond came out 0.7% off the search's."], "structure_in_r²SCAN": {"shape": "One Hf lies 0.31 Å from a 6-fold site of Al, with 1 H at 1.96 Å and 6 O at 2.02 to 2.26 Å. One H lies between the sites, with 2 Al at 1.79 Å, 1 Hf at 1.96 Å and 3 O at 2.10 to 2.14 Å. Those two atoms are 1.96 Å apart.", "point_group": "Cs", "atoms_Å": {"H#1": "0.000 0.000 0.000", "Al#2": "0.835 -1.394 0.741", "Al#3": "0.834 1.397 0.739", "Hf#4": "0.667 0.000 -1.842", "O#5": "0.481 -1.804 -0.959", "O#6": "0.479 1.804 -0.961", "O#7": "-2.136 -0.002 0.190", "O#8": "1.917 0.002 1.035"}, "largest_force_left_eV/Å": 0.009}, "electrons_in_r²SCAN": {"net_spin_μB": 0, "least_gap_within_one_spin_at_the_k_point_eV": 4.99, "energies_of_other_net_spins_above_it_unrelaxed_with_100_sites_and_one_k_point_eV": {"2 μB": 5.01}}, "top_of_the_host's_phonon_bands_in_r²SCAN": "955 cm⁻¹, from the force constants of a perfect cell of 190 sites. Those lack the long-range field of the longest longitudinal optical waves, which may lie higher, or in a gap. Without that field a gap among the optical bands can also close, and a mode in it then isn't listed.", "local_modes": [{"r²SCAN_wavenumber_cm⁻¹": 1697, "degeneracy": 1, "lies": "78% above the host's phonon bands", "shares_of_its_kinetic_energy": {"H#1": 0.97}, "moves_for_a_longest_of_1": {"H#1": "0.00 1.00 0.01"}, "changes_of_bonds_with_those_moves": {"H#1–Al#2": 0.78, "H#1–Al#3": -0.79, "H#1–O#5": 0.89, "H#1–O#6": -0.88}, "isotopes_in_r²SCAN": [{"change": "D in place of H at H#1", "wavenumber_cm⁻¹": 1225, "shift_cm⁻¹": -472.1, "ratio_of_H's_to_D's": 1.385}], "by_method_with_100_sites_and_one_k_point_cm⁻¹": {"r²SCAN": 1721, "HSE06": 1700, "PBEsol": 1659, "RPBE": 1703}, "methods'_range_as_%_of_their_mean": 3.7}, {"r²SCAN_wavenumber_cm⁻¹": 1478, "degeneracy": 1, "lies": "55% above the host's phonon bands", "shares_of_its_kinetic_energy": {"H#1": 0.95, "O#8": 0.03}, "moves_for_a_longest_of_1": {"H#1": "-0.38 0.01 -0.93"}, "changes_of_bonds_with_those_moves": {"H#1–Al#2": 0.57, "H#1–Al#3": 0.55, "H#1–Hf#4": -0.74, "H#1–O#5": -0.34, "H#1–O#6": -0.36, "H#1–O#7": -0.3, "H#1–O#8": 0.82}, "isotopes_in_r²SCAN": [{"change": "D in place of H at H#1", "wavenumber_cm⁻¹": 1081, "shift_cm⁻¹": -396.2, "ratio_of_H's_to_D's": 1.366}, {"change": "¹⁸O in place of ¹⁶O at O#8", "wavenumber_cm⁻¹": 1475, "shift_cm⁻¹": -2.3}], "by_method_with_100_sites_and_one_k_point_cm⁻¹": {"r²SCAN": 1481, "HSE06": 1454, "PBEsol": 1430, "RPBE": 1473}, "methods'_range_as_%_of_their_mean": 3.5}, {"r²SCAN_wavenumber_cm⁻¹": 1353, "degeneracy": 1, "lies": "42% above the host's phonon bands", "shares_of_its_kinetic_energy": {"H#1": 0.97}, "moves_for_a_longest_of_1": {"H#1": "0.92 0.00 -0.38"}, "changes_of_bonds_with_those_moves": {"H#1–Al#2": -0.28, "H#1–Al#3": -0.29, "H#1–Hf#4": -0.68, "H#1–O#5": -0.39, "H#1–O#6": -0.4, "H#1–O#7": 0.98, "H#1–O#8": -0.65}, "isotopes_in_r²SCAN": [{"change": "D in place of H at H#1", "wavenumber_cm⁻¹": 978, "shift_cm⁻¹": -374.7, "ratio_of_H's_to_D's": 1.383}], "by_method_with_100_sites_and_one_k_point_cm⁻¹": {"r²SCAN": 1359, "HSE06": 1344, "PBEsol": 1309, "RPBE": 1335}, "methods'_range_as_%_of_their_mean": 3.8}], "light_atoms_in_r²SCAN": [{"atom": "H#1", "neighbours_Å": {"Al#2": 1.786, "Al#3": 1.787, "Hf#4": 1.959, "O#5": 2.099, "O#6": 2.099, "O#7": 2.145, "O#8": 2.179}, "principal_axes": [{"axis": "0.00 1.00 0.01", "force_constant_eV/Å²": 10.4, "own_wavenumber_cm⁻¹": 1674, "quartiles_cm⁻¹": [1700, 1700, 1700]}, {"axis": "-0.37 0.01 -0.93", "force_constant_eV/Å²": 7.74, "own_wavenumber_cm⁻¹": 1445, "quartiles_cm⁻¹": [1480, 1480, 1480]}, {"axis": "0.93 0.00 -0.37", "force_constant_eV/Å²": 6.6, "own_wavenumber_cm⁻¹": 1335, "quartiles_cm⁻¹": [1350, 1350, 1350]}], "harmonic_zero_point_energy_saved_by_D_meV": 80}], "bonds_by_method_with_100_sites_and_one_k_point_Å": {"mean from H#1 to Al#2 and Al#3": {"r²SCAN": 1.777, "HSE06": 1.787, "PBEsol": 1.789, "RPBE": 1.772}}, "host_crystal": {"primitive_cell_Å": ["0.0000 2.9100 0.0000", "-1.3533 0.0000 5.4554", "5.9045 -1.4550 -0.0128"], "supercell_matrices": {"190 sites": [[4, -1, 0], [1, -1, -2], [3, 2, 1]], "100 sites": [[-2, 1, 1], [-3, -1, -1], [0, -2, 0]]}}, "run_times": ["r²SCAN relaxation, force constants and local modes, in VASP, in the small cell (101 atoms): 1,903 s on 16 vCPUs (AMD EPYC).", "r²SCAN relaxation, force constants and local modes, in VASP, in the main cell (191 atoms): 3,737 s on 16 vCPUs (AMD EPYC).", "r²SCAN relaxation and displacements, in VASP, in the small cell (101 atoms): 1,591 s on 16 vCPUs (AMD EPYC).", "HSE06 relaxation and displacements, in VASP, in the small cell (101 atoms): 2,205 s on 32 vCPUs (AMD EPYC).", "PBEsol relaxation and displacements, in VASP, in the small cell (101 atoms): 471 s on 16 vCPUs (AMD EPYC).", "RPBE relaxation and displacements, in VASP, in the small cell (101 atoms): 554 s on 16 vCPUs (AMD EPYC).", "r²SCAN single point at another spin, in VASP, in the small cell (101 atoms): 318 s on 16 vCPUs (AMD EPYC)."]}